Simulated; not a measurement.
{"series": "Selective deposition: HfCp₂Me₂ [bis(cyclopentadienyl)dimethylhafnium] on a layer of each inhibitor on bare Ru(0001)", "what_changes": "the inhibitor", "about": "These values are gathered from the members' own records, and the series may have further members that aren't given here. A pair of members is compared in the methods that have both. The methods disagree on it if two put it in opposite orders, each by more than any stated margin, and it's otherwise too close to tell if one is within that margin. Signs are counted likewise. A percentage is null where the mean size is within the margin. Agreement between methods doesn't show that they're right.", "quantities": [{"quantity": "the whole precursor's adsorption energy on the full layer, in eV", "methods_and_checks": ["Plane-wave PAW DFT on slabs in the DFT code. Learned potentials proposed the structures, r²SCAN+rVV10 converged them, and any other method is a single point on those. Energies have no zero-point terms. Each member has the fastest of its searched reactions, by transition-state theory at 250 °C and 10 Pa, so the sort can change along the series. A product can fall back until its by-product leaves, or until a further step uses it up, which is assumed to take a second. An H atom that splits off an arriving molecule on a metal is assumed not to return. The layer is one packing in a small periodic cell, on an ideal slab, and a missing molecule repeats in every cell. A real layer has a range of gaps, and boundaries and dirt, and can spread aside to make room. A co-reactant can also change it, as by hydrolysing a silane's remaining ligands. So these numbers don't say whether a real film grows. No barrier in a layer has been checked against a measurement. Forty cases on layers were searched again, from another seed and with twice the effort. In r²SCAN+rVV10, 76 bound states moved by 0.06 eV on average (5% of the binding), and three were lower by 0.2 to 0.9 eV. 126 reactions' tops moved by 0.15 eV (13% of their mean distance from the gas's level): 12 were lower by 0.2 to 1.3 eV, and 14 higher by 0.2 to 1.0. So the fastest rate at 250 °C moved over a hundredfold on 17 of 75 faces. Both searches share their potentials and their rules for sites, and can miss the same path. These are calculated steps on ideal slabs, and no forecast of whether or where a film grows, even where the methods agree. A rule that we built on such steps called 22 of 50 published cases of selective deposition rightly (44%), where always saying “no selectivity” gets 25."], "members": [{"member": "BuSH [butanethiol]", "r²SCAN+rVV10": -0.56, "rev-vdW-DF2": -0.48, "optB88-vdW": -0.73}, {"member": "Hacac [acetylacetone (enol)]", "r²SCAN+rVV10": -0.94, "rev-vdW-DF2": -0.81, "optB88-vdW": -1.1}, {"member": "Si(nPr)(OMe)₃ [trimethoxy(propyl)silane]", "r²SCAN+rVV10": -0.69, "rev-vdW-DF2": -0.57, "optB88-vdW": -0.84}, {"member": "SiMe₂(NMe₂)₂ [bis(dimethylamino)dimethylsilane]", "r²SCAN+rVV10": -0.68, "rev-vdW-DF2": -0.57, "optB88-vdW": -0.81}, {"member": "SiMe₃(NMe₂) [(dimethylamino)trimethylsilane]", "r²SCAN+rVV10": -0.63, "rev-vdW-DF2": -0.53, "optB88-vdW": -0.76}, {"member": "aniline", "r²SCAN+rVV10": -0.94, "rev-vdW-DF2": -0.72, "optB88-vdW": -0.93}, {"member": "butanal", "r²SCAN+rVV10": -0.72, "rev-vdW-DF2": -0.61, "optB88-vdW": -0.86}, {"member": "hexyne [3-hexyne]", "r²SCAN+rVV10": -0.68, "rev-vdW-DF2": -0.58, "optB88-vdW": -0.82}]}, {"quantity": "the energy of the fastest reaction's top on the full layer, from the reactants, in eV", "methods_and_checks": ["Plane-wave PAW DFT on slabs in the DFT code. Learned potentials proposed the structures, r²SCAN+rVV10 converged them, and any other method is a single point on those. Energies have no zero-point terms. Each member has the fastest of its searched reactions, by transition-state theory at 250 °C and 10 Pa, so the sort can change along the series. A product can fall back until its by-product leaves, or until a further step uses it up, which is assumed to take a second. An H atom that splits off an arriving molecule on a metal is assumed not to return. The layer is one packing in a small periodic cell, on an ideal slab, and a missing molecule repeats in every cell. A real layer has a range of gaps, and boundaries and dirt, and can spread aside to make room. A co-reactant can also change it, as by hydrolysing a silane's remaining ligands. So these numbers don't say whether a real film grows. No barrier in a layer has been checked against a measurement. Forty cases on layers were searched again, from another seed and with twice the effort. In r²SCAN+rVV10, 76 bound states moved by 0.06 eV on average (5% of the binding), and three were lower by 0.2 to 0.9 eV. 126 reactions' tops moved by 0.15 eV (13% of their mean distance from the gas's level): 12 were lower by 0.2 to 1.3 eV, and 14 higher by 0.2 to 1.0. So the fastest rate at 250 °C moved over a hundredfold on 17 of 75 faces. Both searches share their potentials and their rules for sites, and can miss the same path. These are calculated steps on ideal slabs, and no forecast of whether or where a film grows, even where the methods agree. A rule that we built on such steps called 22 of 50 published cases of selective deposition rightly (44%), where always saying “no selectivity” gets 25."], "members": [{"member": "BuSH [butanethiol]", "note": "HfCp₂Me₂ → C₁₂H₁₅Hf* + H*, by C–H scission. Its top is a constrained structure, and no saddle. Somewhere on its path inhibitors have moved across the face, with no barrier calculated for that.", "r²SCAN+rVV10": 4.93, "rev-vdW-DF2": 5.32, "optB88-vdW": 5.0}, {"member": "Hacac [acetylacetone (enol)]", "note": "[C₅H₇O₂]* + HfCp₂Me₂ → Me* + [C₅H₇O₂]Hf(C₅H₅)₂Me*, where the inhibitor's group is in square brackets. Somewhere on its path other bonds changed too, or an inhibitor was pushed up.", "r²SCAN+rVV10": 0.05, "rev-vdW-DF2": 0.2, "optB88-vdW": -0.08}, {"member": "Si(nPr)(OMe)₃ [trimethoxy(propyl)silane]", "note": "HfCp₂Me₂ → C₁₂H₁₅Hf* + H*, by C–H scission. Somewhere on its path inhibitors have moved across the face, with no barrier calculated for that.", "r²SCAN+rVV10": 0.44, "rev-vdW-DF2": 0.9, "optB88-vdW": 0.79}, {"member": "SiMe₂(NMe₂)₂ [bis(dimethylamino)dimethylsilane]", "note": "HfCp₂Me₂ → C₁₂H₁₅Hf* + H*, by C–H scission. Somewhere on its path inhibitors have moved across the face, with no barrier calculated for that.", "r²SCAN+rVV10": 0.68, "rev-vdW-DF2": 1.09, "optB88-vdW": 1.13}, {"member": "SiMe₃(NMe₂) [(dimethylamino)trimethylsilane]", "note": "HfCp₂Me₂ → C₁₂H₁₅Hf* + H*, by C–H scission. Somewhere on its path inhibitors have moved across the face, with no barrier calculated for that.", "r²SCAN+rVV10": -0.09, "rev-vdW-DF2": 0.19, "optB88-vdW": -0.01}, {"member": "aniline", "note": "HfCp₂Me₂ → C₁₂H₁₅Hf* + H*, by C–H scission.", "r²SCAN+rVV10": -0.55, "rev-vdW-DF2": -0.22, "optB88-vdW": -0.31}, {"member": "butanal", "note": "[C₄H₇O]* + HfCp₂Me₂ → Me* + [C₄H₇O]Hf(C₅H₅)₂Me*, where the inhibitor's group is in square brackets.", "r²SCAN+rVV10": 0.17, "rev-vdW-DF2": 0.42, "optB88-vdW": 0.1}, {"member": "hexyne [3-hexyne]", "note": "HfCp₂Me₂ → C₁₂H₁₅Hf* + H*, by C–H scission. Somewhere on its path inhibitors have moved across the face, with no barrier calculated for that.", "r²SCAN+rVV10": 2.12, "rev-vdW-DF2": 2.34, "optB88-vdW": 2.14}]}, {"quantity": "the whole precursor's adsorption energy on the layer with one molecule missing, in eV", "methods_and_checks": ["Plane-wave PAW DFT on slabs in the DFT code. Learned potentials proposed the structures, r²SCAN+rVV10 converged them, and any other method is a single point on those. Energies have no zero-point terms. Each member has the fastest of its searched reactions, by transition-state theory at 250 °C and 10 Pa, so the sort can change along the series. A product can fall back until its by-product leaves, or until a further step uses it up, which is assumed to take a second. An H atom that splits off an arriving molecule on a metal is assumed not to return. The layer is one packing in a small periodic cell, on an ideal slab, and a missing molecule repeats in every cell. A real layer has a range of gaps, and boundaries and dirt, and can spread aside to make room. A co-reactant can also change it, as by hydrolysing a silane's remaining ligands. So these numbers don't say whether a real film grows. No barrier in a layer has been checked against a measurement. Forty cases on layers were searched again, from another seed and with twice the effort. In r²SCAN+rVV10, 76 bound states moved by 0.06 eV on average (5% of the binding), and three were lower by 0.2 to 0.9 eV. 126 reactions' tops moved by 0.15 eV (13% of their mean distance from the gas's level): 12 were lower by 0.2 to 1.3 eV, and 14 higher by 0.2 to 1.0. So the fastest rate at 250 °C moved over a hundredfold on 17 of 75 faces. Both searches share their potentials and their rules for sites, and can miss the same path. These are calculated steps on ideal slabs, and no forecast of whether or where a film grows, even where the methods agree. A rule that we built on such steps called 22 of 50 published cases of selective deposition rightly (44%), where always saying “no selectivity” gets 25."], "members": [{"member": "BuSH [butanethiol]", "r²SCAN+rVV10": -0.66, "rev-vdW-DF2": -0.61, "optB88-vdW": -0.89}, {"member": "Hacac [acetylacetone (enol)]", "r²SCAN+rVV10": -1.15, "rev-vdW-DF2": -0.92, "optB88-vdW": -1.12}, {"member": "Si(nPr)(OMe)₃ [trimethoxy(propyl)silane]", "r²SCAN+rVV10": -1.61, "rev-vdW-DF2": -1.33, "optB88-vdW": -1.38}, {"member": "SiMe₂(NMe₂)₂ [bis(dimethylamino)dimethylsilane]", "r²SCAN+rVV10": -1.52, "rev-vdW-DF2": -1.24, "optB88-vdW": -1.22}, {"member": "SiMe₃(NMe₂) [(dimethylamino)trimethylsilane]", "r²SCAN+rVV10": -1.62, "rev-vdW-DF2": -1.14, "optB88-vdW": -1.02}, {"member": "aniline", "r²SCAN+rVV10": -1.62, "rev-vdW-DF2": -1.32, "optB88-vdW": -1.26}, {"member": "butanal", "r²SCAN+rVV10": -1.02, "rev-vdW-DF2": -0.78, "optB88-vdW": -1.07}, {"member": "hexyne [3-hexyne]", "r²SCAN+rVV10": -0.6, "rev-vdW-DF2": -0.51, "optB88-vdW": -0.73}]}, {"quantity": "the energy of the fastest reaction's top on the layer with one molecule missing, from the reactants, in eV", "methods_and_checks": ["Plane-wave PAW DFT on slabs in the DFT code. Learned potentials proposed the structures, r²SCAN+rVV10 converged them, and any other method is a single point on those. Energies have no zero-point terms. Each member has the fastest of its searched reactions, by transition-state theory at 250 °C and 10 Pa, so the sort can change along the series. A product can fall back until its by-product leaves, or until a further step uses it up, which is assumed to take a second. An H atom that splits off an arriving molecule on a metal is assumed not to return. The layer is one packing in a small periodic cell, on an ideal slab, and a missing molecule repeats in every cell. A real layer has a range of gaps, and boundaries and dirt, and can spread aside to make room. A co-reactant can also change it, as by hydrolysing a silane's remaining ligands. So these numbers don't say whether a real film grows. No barrier in a layer has been checked against a measurement. Forty cases on layers were searched again, from another seed and with twice the effort. In r²SCAN+rVV10, 76 bound states moved by 0.06 eV on average (5% of the binding), and three were lower by 0.2 to 0.9 eV. 126 reactions' tops moved by 0.15 eV (13% of their mean distance from the gas's level): 12 were lower by 0.2 to 1.3 eV, and 14 higher by 0.2 to 1.0. So the fastest rate at 250 °C moved over a hundredfold on 17 of 75 faces. Both searches share their potentials and their rules for sites, and can miss the same path. These are calculated steps on ideal slabs, and no forecast of whether or where a film grows, even where the methods agree. A rule that we built on such steps called 22 of 50 published cases of selective deposition rightly (44%), where always saying “no selectivity” gets 25."], "members": [{"member": "BuSH [butanethiol]", "note": "HfCp₂Me₂ → C₁₂H₁₅Hf* + H*, by C–H scission. Somewhere on its path inhibitors have moved across the face, with no barrier calculated for that.", "r²SCAN+rVV10": 1.12, "rev-vdW-DF2": 1.54, "optB88-vdW": 1.3}, {"member": "Hacac [acetylacetone (enol)]", "note": "HfCp₂Me₂ → C₁₂H₁₅Hf* + H*, by C–H scission.", "r²SCAN+rVV10": -0.42, "rev-vdW-DF2": -0.06, "optB88-vdW": -0.11}, {"member": "Si(nPr)(OMe)₃ [trimethoxy(propyl)silane]", "note": "HfCp₂Me₂ → C₁₂H₁₅Hf* + H*, by C–H scission.", "r²SCAN+rVV10": -1.17, "rev-vdW-DF2": -0.85, "optB88-vdW": -0.95}, {"member": "SiMe₂(NMe₂)₂ [bis(dimethylamino)dimethylsilane]", "note": "HfCp₂Me₂ → C₁₂H₁₅Hf* + H*, by C–H scission.", "r²SCAN+rVV10": -1.02, "rev-vdW-DF2": -0.7, "optB88-vdW": -0.78}, {"member": "SiMe₃(NMe₂) [(dimethylamino)trimethylsilane]", "note": "HfCp₂Me₂ → C₁₂H₁₅Hf* + H*, by C–H scission. Somewhere on its path inhibitors have moved across the face, with no barrier calculated for that.", "rev-vdW-DF2": -1.0, "optB88-vdW": -1.07}, {"member": "aniline", "note": "HfCp₂Me₂ → C₁₂H₁₅Hf* + H*, by C–H scission.", "r²SCAN+rVV10": -1.04, "rev-vdW-DF2": -0.69, "optB88-vdW": -0.77}, {"member": "butanal", "note": "HfCp₂Me₂ → C₁₂H₁₅Hf* + H*, by C–H scission.", "r²SCAN+rVV10": -0.7, "rev-vdW-DF2": -0.41, "optB88-vdW": -0.55}, {"member": "hexyne [3-hexyne]", "note": "HfCp₂Me₂ → C₁₂H₁₅Hf* + H*, by C–H scission.", "r²SCAN+rVV10": 1.1, "rev-vdW-DF2": 1.4, "optB88-vdW": 1.26}]}]}